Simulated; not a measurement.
{"series": "Y in place of Al at the dislocations of Al", "what_changes": "the dislocation", "about": "These values are gathered from the members' own records, and the series may have further members that aren't given here. A pair of members is compared in the methods that have both. The methods disagree on it if two put it in opposite orders, each by more than any stated margin, and it's otherwise too close to tell if one is within that margin. Signs are counted likewise. A percentage is null where the mean size is within the margin. Agreement between methods doesn't show that they're right.", "quantities": [{"quantity": "the binding energy at the best place found, in eV (positive for attraction)", "methods_and_checks": ["Plane-wave PAW DFT, on periodic arrays of dislocations 1 to 4 nm apart. PBEsol relaxed the structures, or RPBE those of Fe, Co and Ni, and the other methods are single points. This kind of calculation narrowly missed its check against measurements. r²SCAN gave 9 of 13 bindings within a factor of 1.5 (median error 18%), while H in Al, N in Fe, O in Ta and Ag in Al were 36 to 70% too weak. Differences between like cases had 13 of 16 signs right, but a median error of 53%, where 50% was allowed. That covers only the hosts Al, Fe, Ni, Cu, Ag, Ta and W."], "members": [{"member": "1/2⟨110⟩ 60° dislocation", "PBEsol": 0.7}, {"member": "1/2⟨110⟩ edge dislocation", "RPBE": 0.9}]}]}